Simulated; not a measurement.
{"formula": "Ti2Mn3Ga", "space_group": "P6_3/mmc", "property": "orbital make-up of the electronic states", "method": {"name": "r²SCAN, with Löwdin's projections of the states", "program": "our DFT code", "known_error": "In our tests on 61 crystals, our DFT code and VASP agreed within 0.05 eV on a centre and 1 point on a share nine times in ten, but another choice of orbitals often changes a share by 10 to 60% of itself, and typically moves a centre by 0.1 eV, or by 0.3 for an early metal's d and 0.7 for a metal's p."}, "notes": ["Our DFT code projects the states on free atoms' orbitals, made orthogonal by Löwdin's method, and our own script averages over energy, so counts and shares are approximate.", "A shell's centre is the mean energy of the middle 80% of its filled states, over all its element's atoms, and its marks are the means around their 10% and 90% points. Its count includes its share of the bonds, so a formally empty shell has one too.", "Energies are from the Fermi level, and states are counted down to −12 eV, or −17 for Ti 3d, Ga 4s and Ga 4p. A shell may have gaps between its marks, so its centre is a mean and needn't be a level. Weight in a distant band can pull a mark far out, and the centre too.", "Densities of states are of both spins, and are converged to about 5%, except beside narrow peaks and in dips. Those at the Fermi level are averaged over about 0.1 eV, so beside a steep edge they take in its tail.", "The rest of the states lies in shells that aren't named, such as most elements' outer s, or in no orbital, as between the atoms. Most metals' empty p shells aren't projected on, so their neighbours' counts and shares take in part of that weight.", "The remaining notes are on the crystal's structure and ground state.", "A non-collinear magnetic order, of which none was calculated, may be lower.", "r²SCAN can give a metal moments that are too large, or that the real one lacks, and can choose the wrong order."], "caution": "The crystal's structure or ground state is in some doubt; see the notes after the results.", "values": {"filled_shells": {"Ti 3d": {"electrons_per_atom": 2.9, "centre_eV": -1.33, "lower_mark_eV": -3.7, "upper_mark_eV": -0.2}, "Mn 3d": {"electrons_per_atom": 5.7, "centre_eV": -2.76, "lower_mark_eV": -4.1, "upper_mark_eV": -0.8}, "Ga 4s": {"electrons_per_atom": 1.3, "centre_eV": -7.29, "lower_mark_eV": -8.7, "upper_mark_eV": -2.9}, "Ga 4p": {"electrons_per_atom": 2.9, "centre_eV": -3.08, "lower_mark_eV": -5.3, "upper_mark_eV": -0.8}}, "states_at_the_fermi_level_per_eV_per_atom": 0.81, "mean_states_per_eV_per_atom_in_ranges_from_the_fermi_level": {"−1.5 to 0 eV": 0.95, "−0.3 to 0 eV": 0.99, "0 to 0.3 eV": 0.73, "0 to 1.5 eV": 1.12}, "shares_at_the_fermi_level_percent": {"Ti 3d": 47, "Mn 3d": 35, "Ga 4p": 4, "Ga 4s": 1, "the rest": 12}, "states_at_the_fermi_level_per_eV_per_atom_of_its_element": {"Ti 3d": 1.15, "Mn 3d": 0.57, "Ga 4s": 0.035, "Ga 4p": 0.2}}, "structure": {"cell": {"a": 5.008, "c": 8.066}, "sites": [["Ti", "4f", "1/3", "2/3", 0.0685], ["Mn", "6h", 0.8273, 0.6546, 0.25], ["Ga", "2a", 0, 0, 0]], "relaxed_in": "r²SCAN", "starting_structure": "a guess, made by putting other elements into a known structure and scaling its cell"}, "ground_state": {"method": "r²SCAN", "program": "our DFT code", "energy_above_hull_meV_per_atom": 31, "magnetic_order": "antiferromagnetic", "kind_of_order_is_decided_in_this_method": false}, "notes_on_the_results": {"notes": ["Within 1.5 eV of the Fermi level the density of states, per eV and atom and averaged over about 0.1 eV, is highest (1.70) at +0.90 eV. Within 1.5 eV of the Fermi level it is lowest (0.57) at −1.20 eV.", "The remaining notes are on the crystal's structure and ground state.", "The magnetic order is undecided, since the lowest states are too close to rank with confidence.", "In its magnetic order, a distortion strains the crystal by up to 2.7% and shifts atoms by up to 0.04 Å, which is averaged out in the structure that is given."]}, "run_times": {"this_property": ["Our DFT code, r²SCAN single point with density of states (12 atoms, 320 k-points, 1,800-point k-mesh for the density of states, spin-polarised): 3.0 min on 16 vCPUs (AMD EPYC)."]}}